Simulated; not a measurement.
{"reaction": "MoH2(EtCp)2 + OH → MoH2(cyclo[C(CH2CH2)CHCHCHCH])(EtCp) + H2O", "what": "Abstraction in the gas: OH takes H from C.", "abbreviations": {"EtCp": "ethylcyclopentadienyl, C7H9"}, "about": "One reaction of two uncharged molecules in the gas. The first is a precursor for atomic layer or chemical vapour deposition, a fragment of one or the product of its earlier exchanges, and the other a co-reactant, etchant, by-product or radical that it may meet. Such reactions run where doses overlap, and are only analogues of those on a surface. The reaction was listed by rule, so the same pair may react faster in another way, and its molecules may never have been made. Each is taken as a monomer, though some, such as BH3 and many of Al's, dimerise. Formulas show which atoms are joined, and no multiple bonds.", "method": {"program": "PySCF 2.15.1, in Gaussian basis sets with density fitting. Elements beyond Kr have scalar-relativistic core potentials, and lighter ones no relativity.", "search": "The learned potential OrbMol-v2 searched each molecule's shapes, conformers and spins. It sought the path from random guesses with the bonds half made, and by drawing the free molecules together, and followed each saddle down on both sides. Isomers of one complex are taken to interconvert freely.", "structures": "The lowest few forms of each molecule and the lowest path's saddles were relaxed in ωB97X-D3(BJ), in def2-TZVP with def2-SVP on C and H. So were that path's intermediates, and the reactants' complex and the deepest one where the potential binds them by over 34 kJ/mol, in one whole spin. That functional also gave the harmonic vibrations (by finite differences), the dipoles, the Mayer bond orders and the Hirshfeld charges, whose free atoms are spherical, spin-restricted Hartree–Fock ones.", "energies": "Single points on those structures in def2-TZVPD, with no counterpoise correction. ωB97M-V is the main method, and each molecule has the spin that is lowest in it. Open shells are unrestricted, and so is a singlet saddle, pair's complex or molecule with a partly filled d shell, where ωB97X-D3(BJ) finds that lower. Those states were tested for stability only in that functional, from which the others start. The d⁰ molecules of Cr, Ru and Os were tested too, unless a doubt says otherwise, but are taken as open shells only where all four functionals prefer that by 8 kJ/mol or more, since exact exchange favours it. Other singlet molecules are restricted and untested. r²SCAN has no exact exchange, and usually puts barriers too low. Spin–orbit coupling is left out, but for the levels of free O, OH and halogen atoms, which are from separate first-order PBE0 runs in our DFT code.", "thermal_terms": "Ideal gases at 1 bar, of rigid rotors with unscaled harmonic vibrations, each in one conformer. The entropy of modes under about 100 cm⁻¹ is damped by Grimme's formula. All the methods share these terms.", "rates": "Transition-state theory from the free reactants over each saddle, with Eckart's tunnelling. That is in series with their meeting, as hard spheres 5 Å across, and with the products' parting, by detailed balance with such a meeting (or for a single product, with its falling apart at kT/h). They're forward rates, in the limit of high pressure, with any complex in a steady state. An error of 10 kJ/mol changes one eightfold at 300 °C. The shared entropies' error can be tenfold too, and isn't in the spread."}, "known_errors": ["Against measurements on small molecules, ωB97M-V missed three of our five marks. Its reaction enthalpies are off by 7 kJ/mol on average (8%) in 27 cases with no transition metal, which passed, and by 20 (24%) in 14 with one, which missed. Its 16 rates of abstraction are off threefold on average, which passed. Its 12 other rates are off twentyfold, and their changes between like cases by 106%, which missed. The worst are its only two of transition metals: Ti(NMe2)4 with NH3 is ten million times too slow, for no known reason, and Fe(CO)4 with H2, which changes spin, 20,000 times too fast. Its 20 activation energies are off by 7 kJ/mol (42%), which missed. In that order CCSD(T), which lacks that Ti case, is off by 6%, 16%, elevenfold, eightfold and 21%. Four more cases have no calculated rate. Nearly all the rates are of silanes and germanes, and none is of Mo, W, Ru, Rh or Ir, nor of an exchange between centres, a silylation, an addition to an oxo or a transfer of O.", "In 47 random cases with a rate, most of them small, a separate search from other random starts gave one over ten times higher in 1 (2%), by 300,000 times, and over ten times lower in 2.", "DFT refines only the potential's lowest saddle for a stage, unless that fails. "], "molecules": {"MoH2(EtCp)2": {"spin": "singlet", "reacting_bonds": ["C–H 1.10 Å, order 0.97"], "charges_e": ["Mo +0.35", "C -0.12"], "dipole_D": 0.99, "symmetry_number": 1}, "OH": {"spin": "doublet", "dipole_D": 1.75, "symmetry_number": 1}, "MoH2(cyclo[C(CH2CH2)CHCHCHCH])(EtCp)": {"spin": "doublet", "charges_e": ["Mo +0.35"], "dipole_D": 1.73, "symmetry_number": 1}, "H2O": {"spin": "singlet", "reacting_bonds": ["O–H 0.96 Å, order 1.00"], "dipole_D": 2.05, "symmetry_number": 2}}, "reaction_enthalpy_at_298_K_kJ_mol": {"ωB97M-V": -65.0, "PW6B95-D3(BJ)": -65.5, "PBE0-D3(BJ)": -68.6, "r²SCAN-D4": -74.4, "range": "9.4 kJ/mol, 14% of their mean size", "signs": "agree"}, "of_which_zero_point_kJ_mol": -6.2, "reaction_entropy_at_298_K_J_mol_K": 13.1, "ωB97M-V_reaction_free_energy_at_1_bar_kJ_mol": {"100 °C": -70.0, "200 °C": -71.6, "300 °C": -73.2, "400 °C": -74.9}, "paths": [{"whole_spin": "doublet", "tries": 224, "path": "The lowest found. A lower one may exist.", "stages": [{"saddle_between": "the reactants' complex and the products' complex, by descents on the potential, whose saddle is like this one", "imaginary_mode_cm-1": "717i", "enthalpy_over_the_free_reactants_at_298_K_kJ_mol": {"ωB97M-V": 4.9, "PW6B95-D3(BJ)": -5.0, "PBE0-D3(BJ)": -10.8, "r²SCAN-D4": -26.0, "range": "30.9 kJ/mol, 265% of their mean size", "signs": "differ"}, "of_which_zero_point_kJ_mol": -7.6, "entropy_at_298_K_J_mol_K": -120.5, "parting": ["C–H 1.20 Å, order 0.71"], "forming": ["O–H 1.35 Å, order 0.37"], "charge_on_the_first_reactants_atoms_e": 0.1, "spin_on_them": 0.36, "structure_Å": "Mo 0.00 0.00 0.00; C -1.16 3.84 -0.24; H -1.72 4.70 0.17; H -0.60 4.21 -1.12; H -0.44 3.51 0.52; C -2.10 2.70 -0.61; H -2.80 3.05 -1.40; H -2.72 2.42 0.25; C -1.42 1.47 -1.14; C -1.98 0.16 -1.16; H -2.95 -0.11 -0.73; C -1.09 -0.73 -1.83; H -1.28 -1.78 -2.05; C 0.04 0.05 -2.22; H 0.90 -0.32 -2.79; C -0.15 1.40 -1.78; H 0.52 2.24 -1.95; C 1.06 -2.60 3.84; H 0.41 -3.17 4.67; H 1.71 -1.90 4.38; H 1.66 -3.40 3.37; C 0.10 -1.92 2.88; H -0.59 -2.66 2.44; H -0.53 -1.20 3.42; C 0.85 -1.22 1.79; C 1.38 0.10 1.85; H 1.23 0.80 2.68; C 2.13 0.37 0.67; H 2.68 1.28 0.45; C 2.06 -0.82 -0.14; H 2.57 -0.96 -1.09; C 1.27 -1.79 0.55; H 1.06 -2.81 0.23; H -1.24 -0.65 0.91; H -0.49 1.24 1.01; O -0.32 -3.71 5.68; H 0.28 -3.47 6.40"}], "lowest_complexes_found": [{"what": "the reactants' complex", "enthalpy_over_the_free_reactants_at_298_K_kJ_mol": {"ωB97M-V": -137.2, "PW6B95-D3(BJ)": -138.8, "PBE0-D3(BJ)": -132.3, "r²SCAN-D4": -156.8, "range": "24.5 kJ/mol, 17% of their mean size", "signs": "agree"}, "entropy_at_298_K_J_mol_K": -136.6, "parting": ["C–H 1.10 Å, order 0.97"], "forming": ["O–H 2.76 Å, order 0.00"], "other_bonds_between_the_two": ["Mo–O 2.01 Å, order 0.92"], "charge_on_the_first_reactants_atoms_e": 0.25, "spin_on_them": 1.0}]}], "rates": {"°C": [100, 200, 300, 400], "log10_rate_constant_cm3_per_molecule_and_s": {"ωB97M-V": [-13.4, -13.2, -13.1, -13.0], "PW6B95-D3(BJ)": [-12.1, -12.2, -12.2, -12.2], "PBE0-D3(BJ)": [-11.3, -11.6, -11.7, -11.8], "r²SCAN-D4": [-9.5, -10.0, -10.4, -10.6], "range": [3.9, 3.2, 2.7, 2.4]}, "ωB97M-V_log10_chance_per_collision": [-4.1, -4.0, -3.9, -3.8], "ωB97M-V_limited_at_300_°C_by": "a saddle", "ωB97M-V_tunnelling_factor_at_the_highest_saddle": [1.3, 1.2, 1.1, 1.1]}, "run_times": ["search over shapes, conformers and spins, with the learned potential OrbMol-v2, 2 runs (34 to 35 atoms): 283 to 705 s each on 16 vCPUs (AMD EPYC, Intel Xeon).", "ωB97X-D3(BJ) relaxations and vibrations, and single points in four functionals, in PySCF, 2 runs (34 to 35 atoms): 4,807 to 12,191 s each on 16 vCPUs (AMD EPYC).", "search over shapes, conformers and spins, with the learned potential OrbMol-v2, 2 runs (2 to 3 atoms): 9 to 13 s each on 4 vCPUs (Intel Xeon).", "ωB97X-D3(BJ) relaxations and vibrations, and single points in four functionals, in PySCF, 2 runs (2 to 3 atoms): 7 to 18 s each on 4 vCPUs (AMD EPYC).", "search for a reaction's path, with the learned potential OrbMol-v2, 2 runs (37 atoms): 2,410 to 2,852 s each on 16 vCPUs (AMD EPYC).", "ωB97X-D3(BJ) saddle search and vibrations, and single points in four functionals, in PySCF (37 atoms): 13,877 s on 16 vCPUs (Intel Xeon).", "ωB97X-D3(BJ) relaxation of a complex, its vibrations, and single points in four functionals, in PySCF (37 atoms): 17,919 s on 16 vCPUs (AMD EPYC)."]}